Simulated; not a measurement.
{"property": "nucleation of a metal on a surface: a small cluster, flat against heaped", "metal": "Pd", "atoms": 6, "substrate": "β-Si₃N₄(10-10) with 4.5 NH₂ and 4.5 NH per nm²", "series": ["Pd clusters on β-Si₃N₄(10-10) with 4.5 NH₂ and 4.5 NH per nm², by the number of atoms", "Clusters of 6 atoms on β-Si₃N₄(10-10) with 4.5 NH₂ and 4.5 NH per nm², by the metal", "Clusters of 6 Pd atoms, by the substrate"], "slab": "The slab was cut from the bulk crystal, with six planes of Si. Its lowest layers are held at the bulk's places, and their cut bonds are capped with H. Its top was annealed with the learned potential PET-MAD-S 1.6, and r²SCAN+rVV10 then chose among several forms. Its cell has 120 atoms.", "method": "Plane-wave PAW DFT, with a dipole correction, a 2×2 k-mesh and 0.03 eV of Gaussian smearing, from which the energies are extrapolated to none. r²SCAN+rVV10 (cutoff 510 eV) chose the structures. PBEsol (510 eV) and rev-vdW-DF2 (510 eV) relaxed those again wherever they give a value, with no wider search. All are on r²SCAN+rVV10's lattice. HSE06+D3(BJ) (510 eV) gives single points on r²SCAN+rVV10's structures. In the DFT code each final energy had a search for lower electronic states with collinear spins, which doesn't try every magnetic order. There is no spin–orbit, zero-point or thermal term, and no vibrations were calculated. The free atom is in each method's lowest state, which needn't be the real atom's.", "search": "The learned potentials PET-MAD-S v1.6.0 and PET-OMat-S v1.0.0 (with D3) and a third one relaxed 578 random, grown and altered starts, some of them as deep as the lone adatom, and any that split or came within 4.3 Å of its periodic image was dropped. r²SCAN+rVV10 at 450 eV on a 1×1 k-mesh shifted off Γ began to relax 46 of their low structures, and went on with 9, of which 3 had the full settings. A potential also chose some of the relaxations' steps, but every structure here ends on DFT's own forces (at most 0.06 eV/Å, or 0.08 in the other relaxed methods).", "definitions": "A cluster is heaped if an atom sits on top of others, or stands over 1.2 Å above one and clearly further from the slab, so an upright one counts. Any other is called flat, and can be tilted, puckered or even three-dimensional. Either may be a saddle. One under which a bond of the slab has parted counts apart, as reacted. Reactions, alloying and defects weren't searched for. But for their difference, the energies are of the lower of flat and heaped, and a positive binding is a gain.", "known_errors": "This method missed our own marks against measurements. In r²SCAN+rVV10, dimers' binding on metals had a median error of 47% (0.09 eV; always guessing the measured median gives 34%), too strong in 6 of 14, with the right sign in 10 of 11 changes over 0.1 eV. Lone atoms' binding, nearly all on metals, had a median error of 26% (0.53 eV; always guessing the measured median gives 15%), too strong in 21 of 26, with the right sign in 48 of 62 changes over 0.1 eV. Whether the flat cluster of six is the lower gave the observed wetting in 50 of 59 pairs, and wrongly said 'wets' in 9 and 'does not wet' in 0, while guessing that metals alone are wetted gets 50. No nitride, silica or passivated face was among these. A search of twice the effort from another seed, on 25 random pairs of this sort, ended over 0.1 eV lower for 8 of 129 structures and as much higher for 1 (by at most 1.2 eV, or 11% of that one's binding against free atoms). It found 6 forms that the first hadn't, and missed 3. With a denser mesh (and a metal one layer thicker) or a wider sheet, the binding per atom of 12 clusters of four against free atoms moved by at most 0.09 eV (2%). Heaped less flat moved by at most 0.11 eV (10% of its mean size), but for one case whose new search missed the lowest heap, by 2.0 eV.", "doubts": ["Bulk Pd is magnetic in r²SCAN+rVV10, which the real metal isn't.", "Some of these results are doubtful; see the notes after them."], "note": "Its flat form's atoms differ in height by 1.0 Å, so that form isn't a level layer.", "energies_eV": {"heaped less flat, for the whole cluster (positive if flat is lower)": {"r²SCAN+rVV10": -0.84, "PBEsol": -0.79, "rev-vdW-DF2": -0.63, "HSE06+D3(BJ)": -1.16}, "binding per atom, against lone adatoms": {"r²SCAN+rVV10": 0.96, "PBEsol": 0.78, "rev-vdW-DF2": 0.86, "HSE06+D3(BJ)": 0.69}, "binding of the last atom, against a lone adatom": {"r²SCAN+rVV10": 1.15, "PBEsol": 0.97, "rev-vdW-DF2": 0.99}, "energy per atom over the bulk metal": {"r²SCAN+rVV10": 1.6, "PBEsol": 1.59, "rev-vdW-DF2": 1.49}, "binding per atom, against free atoms": {"r²SCAN+rVV10": 2.84, "PBEsol": 2.85, "rev-vdW-DF2": 2.54, "HSE06+D3(BJ)": 2.29}, "binding against two clusters, of 4 and 2 atoms": {"r²SCAN+rVV10": 1.99, "PBEsol": 1.98, "rev-vdW-DF2": 1.87, "HSE06+D3(BJ)": 1.61}, "binding against two clusters, of 3 and 3 atoms": {"r²SCAN+rVV10": 2.59, "PBEsol": 2.48, "rev-vdW-DF2": 2.14}}, "agreement_on_the_sign": {"heaped less flat, for the whole cluster (positive if flat is lower)": "all 4 methods agree", "binding per atom, against lone adatoms": "all 4 methods agree"}, "structures_in_r²SCAN+rVV10": {"surface_cell_ang": [[11.56, 0.0], [-1.57, 11.45]], "flat": {"shape": "three-dimensional", "raised_atoms": 0, "distances_between_neighbours_ang": [2.45, 2.54, 2.54, 2.55, 2.55, 2.56, 2.57, 2.6, 2.62], "each_atom's_nearest_in_the_slab_ang": ["H 2.86, H 2.88", "H 2.70, H 3.06", "N 2.20, N 2.20, H 2.39", "N 2.22", "H 2.23", "N 2.20, H 2.50"], "heights_over_the_clean_slab's_highest_atom_but_H_ang": [1.51, 1.57, 0.63, 0.55, 1.42, 0.61], "largest_move_of_a_slab_atom_but_H_ang": 0.33, "bader_charge_e": -0.33, "atoms'_Hirshfeld_moments_muB": [0.4, 0.3, 0.0, 0.5, 0.6, 0.2], "moment_of_the_cell_muB": 2.0, "highest_filled_and_lowest_empty_level_on_the_mesh_from_the_vacuum_eV": [-4.17, -3.78], "binding_within_the_cluster_lifted_off_and_frozen_eV": 11.29, "binding_of_that_frozen_cluster_to_the_slab_eV": 4.89, "distance_to_its_periodic_image_ang": 6.8, "atoms_from_its_middle_ang": ["Pd 2.08 -1.15 0.46", "Pd -0.33 -0.31 0.52", "Pd 0.12 -2.52 -0.42", "Pd 1.44 1.19 -0.50", "Pd -0.78 2.22 0.37", "Pd -2.53 0.56 -0.44"], "nearest_slab_atoms_ang": ["N -4.14 -0.82 -1.01", "N -1.96 -2.80 -1.07", "N 0.23 -4.63 -1.05", "N 2.89 2.79 -1.03", "H 0.28 3.89 -0.65", "H -2.18 -1.90 -0.64", "H -0.75 0.80 -2.30", "H -0.62 -5.00 -0.64", "H 2.44 3.59 -0.61", "H -2.61 2.42 -2.38", "H 1.35 -1.05 -2.30", "H -5.03 -0.40 -0.73", "H 3.76 2.61 -0.55", "H -4.09 -1.73 -0.56", "H -2.47 -3.55 -0.60", "H 0.97 -5.24 -0.71", "H 4.21 0.42 -0.68", "N -0.34 -3.12 -3.34", "N 2.02 1.80 -3.50", "Si -4.10 -0.83 -2.77", "Si -1.93 -2.75 -2.84", "Si 0.26 -4.64 -2.81", "N 0.68 4.76 -1.05", "Si 3.05 2.97 -2.79", "N -2.50 -1.20 -3.28"]}, "heaped": {"shape": "three-dimensional", "raised_atoms": 2, "distances_between_neighbours_ang": [2.53, 2.53, 2.58, 2.6, 2.61, 2.64, 2.68, 2.72, 2.74, 2.78, 2.84, 2.95], "each_atom's_nearest_in_the_slab_ang": ["N 2.20, H 2.21, N 2.23, H 2.52", "H 2.82, H 2.95, H 2.99", "H 3.50", "N 2.35, H 2.51, H 2.61, H 2.67", "N 2.25, H 2.28, H 2.53", "N 2.19, H 2.20, H 2.42"], "heights_over_the_clean_slab's_highest_atom_but_H_ang": [-0.64, 1.26, 2.23, 0.48, 0.51, 0.77], "largest_move_of_a_slab_atom_but_H_ang": 0.49, "bader_charge_e": -0.3, "atoms'_Hirshfeld_moments_muB": [0.2, 0.3, 0.5, 0.3, 0.2, 0.4], "moment_of_the_cell_muB": 2.0, "highest_filled_and_lowest_empty_level_on_the_mesh_from_the_vacuum_eV": [-3.58, -3.18], "binding_within_the_cluster_lifted_off_and_frozen_eV": 12.66, "binding_of_that_frozen_cluster_to_the_slab_eV": 4.36, "distance_to_its_periodic_image_ang": 7.3, "atoms_from_its_middle_ang": ["Pd -0.06 -0.65 -1.41", "Pd 1.06 -1.88 0.49", "Pd -0.36 -0.02 1.46", "Pd -0.30 1.95 -0.29", "Pd -2.28 0.06 -0.26", "Pd 1.95 0.52 0.00"], "nearest_slab_atoms_ang": ["N 2.84 2.39 -0.71", "H 4.07 0.10 -0.38", "N -0.92 0.52 -3.06", "H -1.46 0.85 -2.23", "N 1.31 -1.42 -2.99", "N -4.14 -1.11 -0.74", "N 0.43 4.14 -0.76", "H 2.12 2.93 -0.24", "H 1.87 -1.98 -2.34", "H -3.77 -1.98 -0.35", "H -0.44 4.61 -0.47", "H 3.74 2.57 -0.28", "H 0.34 -4.50 -0.24", "H -3.00 2.13 -2.05", "H -5.01 -0.84 -0.29", "H -1.70 -2.79 -0.20", "H 1.14 4.58 -0.18", "N 4.98 0.33 -0.78", "Si -1.83 -0.58 -4.05", "Si 0.37 -2.48 -4.02", "N -0.42 3.31 -3.23", "Si -4.31 -1.21 -2.47", "Si 0.15 1.74 -3.67", "N -2.74 -1.64 -3.06", "N 1.79 1.41 -3.23", "Si 2.84 2.55 -2.47", "Si 2.34 -0.18 -3.66", "N -0.54 -3.54 -3.02"]}}, "states_in_HSE06+D3(BJ)": {"flat": {"moment_of_the_cell_muB": 2.0, "highest_filled_and_lowest_empty_level_on_the_mesh_from_the_vacuum_eV": [-4.22, -3.38]}, "heaped": {"moment_of_the_cell_muB": 2.0, "highest_filled_and_lowest_empty_level_on_the_mesh_from_the_vacuum_eV": [-4.06, -2.63]}, "clean slab": {"band_edges_from_the_vacuum_on_a_2x2_mesh_through_Gamma_eV": [-5.44, -0.76]}, "D3's_part_of_heaped_less_flat_which_can_jump_with_coordination_eV": -0.25}, "lone_adatom": {"binding_against_the_free_atom_eV": {"r²SCAN+rVV10": 1.88, "PBEsol": 2.08, "rev-vdW-DF2": 1.67, "HSE06+D3(BJ)": 1.59}, "in_r²SCAN+rVV10": {"each_atom's_nearest_in_the_slab_ang": ["H 2.08, N 2.22, N 2.25"], "heights_over_the_clean_slab's_highest_atom_but_H_ang": [-0.49], "largest_move_of_a_slab_atom_but_H_ang": 0.54, "bader_charge_e": -0.09, "atoms'_Hirshfeld_moments_muB": [0.0], "moment_of_the_cell_muB": 0.0, "highest_filled_and_lowest_empty_level_on_the_mesh_from_the_vacuum_eV": [-3.41, -1.18]}}, "free_atom's_unpaired_electrons": {"r²SCAN+rVV10": 0.0, "PBEsol": 0.0, "rev-vdW-DF2": 0.0, "HSE06+D3(BJ)": 0.0}, "bulk_metal_cohesive_energy_eV": {"r²SCAN+rVV10": 4.44, "PBEsol": 4.44, "rev-vdW-DF2": 4.02}, "clean_slab_in_r²SCAN+rVV10": {"band_edges_from_the_vacuum_on_a_2x2_mesh_through_Gamma_eV": [-4.8, -0.71]}, "other_runs": "Those of the lone adatom, the clean slab and the other references are in this pair's record of two atoms, and each smaller cluster's in its own.", "notes_on_the_results": {"doubts": ["Under the lone adatom, a slab atom over 4.5 Å away moved by 1.4 Å, so its energy may include a change of the surface itself.", "An atom of the heaped cluster lies 0.6 Å below the slab's highest atom but H, and so in the surface or a hollow of it.", "The flat cluster rests on top of the surface's caps, 1.2 Å higher than the foot of the heaped one, which reaches between them, so heaped less flat isn't a preference of shape. Starts at the lone adatom's depth left no lower intact flat one, though a flat one between them may have been missed.", "The program questioned the state or energy of the flat cluster in HSE06+D3(BJ) (unconfirmed_state)."]}, "run_times": ["relaxations with a learned potential, and not DFT, 5 runs (126 atoms): 1 to 61 s each on one shared H100.", "search for a cluster's structures on the learned potential PET-MAD-S v1.6.0 (126 atoms): 1,341 s on 8 vCPUs (AMD EPYC).", "search for a cluster's structures on the learned potential PET-OMat-S v1.0.0 (126 atoms): 886 s on 8 vCPUs (AMD EPYC).", "r²SCAN+rVV10 points of a first look at a cluster, in the DFT code, 10 runs (126 atoms): 12 to 20 s each on one H100.", "r²SCAN+rVV10 points of a first look at a cluster (first steps chosen on PET-OMat-S v1.0.0, corrected to them), in the DFT code, 20 runs (126 atoms): 19 to 38 s each on one H100.", "r²SCAN+rVV10 points of a first look at a cluster (first steps chosen on PET-MAD-S v1.6.0, corrected to them), in the DFT code, 16 runs (126 atoms): 20 to 33 s each on one H100.", "r²SCAN+rVV10 points that relax a cluster, in the DFT code, 3 runs (126 atoms): 10 to 17 s each on one H100.", "r²SCAN+rVV10 points that relax a cluster (first steps chosen on PET-MAD-S v1.6.0, corrected to them), in the DFT code, 6 runs (126 atoms): 17 to 28 s each on one H100.", "r²SCAN+rVV10 points that relax a cluster, with the search for lower states, in the DFT code, 2 runs (126 atoms): 43 to 46 s each on one H100.", "r²SCAN+rVV10 points that relax a cluster, with the search for lower states (first steps chosen on PET-MAD-S v1.6.0, corrected to them), in the DFT code (126 atoms): 53 s on one H100.", "search for a cluster's structures at the lone adatom's depth, on the learned potential PET-MAD-S v1.6.0, 3 runs (126 atoms): 364 to 627 s each on 16 vCPUs (AMD EPYC, Intel Xeon).", "search for a cluster's structures at the lone adatom's depth, on the learned potential PET-OMat-S v1.0.0, 3 runs (126 atoms): 248 to 327 s each on 16 vCPUs (AMD EPYC, Intel Xeon).", "PBEsol points that relax a cluster, with the search for lower states, in the DFT code (126 atoms): 37 s on one H100.", "rev-vdW-DF2 points that relax a cluster, with the search for lower states, in the DFT code (126 atoms): 32 s on one H100.", "HSE06+D3(BJ) single point of a cluster on its slab, with the search for lower states, in the DFT code, 2 runs (126 atoms): 103 to 163 s each on one H100.", "r²SCAN+rVV10 single points of a cluster lifted off its slab, with the search for lower states, in the DFT code, 2 runs (6 atoms): 15 to 16 s each on one H100.", "PBEsol points that relax a cluster, with the search for lower states (first steps chosen on PET-MAD-S v1.6.0, corrected to them), in the DFT code (126 atoms): 41 s on one H100.", "rev-vdW-DF2 points that relax a cluster, with the search for lower states (first steps chosen on PET-MAD-S v1.6.0, corrected to them), in the DFT code (126 atoms): 33 s on one H100."]}